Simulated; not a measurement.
{"series": "Adsorption of the compounds SiX4 on hydroxylated monoclinic HfO₂(-111), with 2.3 terminal OH, 2.3 bridging OH and 2.3 H₂O per nm², beyond DFT", "what_changes": "the ligands", "about": "These values are gathered from the members' own records, and the series may have further members that aren't given here. A pair of members is compared in the methods that have both. The methods disagree on it if two put it in opposite orders, each by more than any stated margin, and it's otherwise too close to tell if one is within that margin. Signs are counted likewise. A percentage is null where the mean size is within the margin. Agreement between methods doesn't show that they're right.", "quantities": [{"quantity": "adsorption energy, in eV", "methods_and_checks": ["Plane-wave PAW DFT, with one adsorbate in a periodic slab's cell. A learned potential proposed the poses, r²SCAN+rVV10 relaxed the best, and the other functionals took its lowest structure, which they relaxed again on metals and left as it was elsewhere, so another form may be lower in them. Each value is for the lowest structure found in which the adsorbate stays whole, counted from the clean slab and the free adsorbate, and is negative for binding. A member that reacted in every start, or in effect in its lowest structure, is missing. Reactions weren't searched for and no barrier was calculated, so a member with no remark on a lower product may be only metastable too. Members can also differ in their cell, as each one's coverage shows, and unlike surfaces in their slab's thickness and in how fully they're ended. The methods beyond DFT are single points on r²SCAN+rVV10's structures. The RPA takes the whole slab and PBEsol's orbitals, and rSE adds renormalised single excitations. A CCSD(T)-corrected value is RPA+rSE's on the slab, or failing that r²SCAN+rVV10's, plus CCSD(T)'s difference from it on a capped cluster."], "members": [{"member": "SiH4", "note": "0.8 per nm²; H partly bonded to the surface's Hf at 2.42 Å; in r²SCAN+rVV10 its class is unchecked against measurements; in RPA+rSE its class is unchecked against measurements", "RPA+rSE": -0.39, "RPA": -0.24, "r²SCAN+rVV10": -0.38, "rev-vdW-DF2": -0.29, "RPBE-D3": -0.31, "HSE06-D3": -0.45, "ωB97M-V": -0.41}, {"member": "SiCl4", "note": "0.8 per nm²; Cl bonded to the surface's Hf at 2.62 Å, hydrogen-bonded, with 1 O–H bond of the slab opened; the search also met a lower product of a reaction, at -2.53 eV in r²SCAN+rVV10; in r²SCAN+rVV10 its class is unchecked against measurements; in RPA+rSE its class is unchecked against measurements", "RPA+rSE": -1.37, "RPA": -1.04, "r²SCAN+rVV10": -1.47, "rev-vdW-DF2": -1.04, "RPBE-D3": -0.71, "HSE06-D3": -1.62, "ωB97M-V": -1.6}], "agreement": {"margin": 0.05, "all methods": {"on_each_member's_sign": {"agree": 2, "disagree": 0}, "on_each_pair's_order": {"agree": 1, "disagree": 0}}, "RPA against RPA+rSE": {"on_each_member's_sign": {"agree": 2, "disagree": 0}, "on_each_pair's_order": {"agree": 1, "disagree": 0}, "mean_difference": 0.24, "mean_absolute_difference_as_percent_of_the_mean_size": 27.3, "mean_absolute_difference_in_changes_between_members_as_percent_of_their_mean_size": 18.4}, "r²SCAN+rVV10 against RPA+rSE": {"on_each_member's_sign": {"agree": 2, "disagree": 0}, "on_each_pair's_order": {"agree": 1, "disagree": 0}, "mean_difference": -0.045, "mean_absolute_difference_as_percent_of_the_mean_size": 6.2, "mean_absolute_difference_in_changes_between_members_as_percent_of_their_mean_size": 11.2}, "rev-vdW-DF2 against RPA+rSE": {"on_each_member's_sign": {"agree": 2, "disagree": 0}, "on_each_pair's_order": {"agree": 1, "disagree": 0}, "mean_difference": 0.215, "mean_absolute_difference_as_percent_of_the_mean_size": 24.4, "mean_absolute_difference_in_changes_between_members_as_percent_of_their_mean_size": 23.5}, "RPBE-D3 against RPA+rSE": {"on_each_member's_sign": {"agree": 2, "disagree": 0}, "on_each_pair's_order": {"agree": 1, "disagree": 0}, "mean_difference": 0.37, "mean_absolute_difference_as_percent_of_the_mean_size": 42.0, "mean_absolute_difference_in_changes_between_members_as_percent_of_their_mean_size": 59.2}, "HSE06-D3 against RPA+rSE": {"on_each_member's_sign": {"agree": 2, "disagree": 0}, "on_each_pair's_order": {"agree": 1, "disagree": 0}, "mean_difference": -0.155, "mean_absolute_difference_as_percent_of_the_mean_size": 17.6, "mean_absolute_difference_in_changes_between_members_as_percent_of_their_mean_size": 19.4}, "ωB97M-V against RPA+rSE": {"on_each_member's_sign": {"agree": 2, "disagree": 0}, "on_each_pair's_order": {"agree": 1, "disagree": 0}, "mean_difference": -0.125, "mean_absolute_difference_as_percent_of_the_mean_size": 14.2, "mean_absolute_difference_in_changes_between_members_as_percent_of_their_mean_size": 21.4}}}]}